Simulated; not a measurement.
{"formula": "Ti6MnIn2", "space_group": "P-62m", "property": "magnetic ordering temperature, exchange couplings and magnons", "method": {"name": "r²SCAN linear response, with a classical Monte Carlo", "program": "The DFT code and UppASD 6.0.2"}, "notes": ["The spins are turned slightly, with all the electrons free to relax, and the energy is mapped on E = −Σ J e·e over pairs of unit vectors, so a positive J favours parallel spins.", "The model leaves out anisotropy, which can hold a collinear order against a small gain.", "The Curie–Weiss temperature is much rougher than an ordering temperature, and can have the wrong sign where couplings compete.", "A coupling's neighbours are the number of such pairs that an atom of its first site has, on average.", "An element's sites are numbered as they come in the structure.", "The remaining notes are on the crystal's structure and ground state.", "A non-collinear magnetic order, of which none was calculated, may be lower.", "r²SCAN can give a metal moments that are too large, or that the real one lacks, and can choose the wrong order."], "caution": "Some of these results are doubtful; see the notes after them.", "structure": {"cell": {"a": 7.715, "c": 3.139}, "sites": [["Ti", "3f", 0.3573, 0, 0], ["Ti", "3g", 0.7477, 0, 0.5], ["Mn", "1a", 0, 0, 0], ["In", "2d", "1/3", "2/3", 0.5]], "relaxed_in": "r²SCAN", "starting_structure": "a guess, made by putting other elements into a known structure and scaling its cell"}, "values": {"neel_temperature_K": null, "mean_field_temperature_K": null, "curie_weiss_temperature_K": -71, "model_keeps_the_order": false, "magnon_bandwidth_meV": null, "mean_spins_by_hirshfeld_partitioning_μB": {"Mn": 2.27}, "chief_couplings": [{"pair": "Mn–Mn", "distance_Å": 3.14, "neighbours": 2, "spins": "opposed", "J_meV": -37.8}, {"pair": "Mn–Mn", "distance_Å": 6.28, "neighbours": 2, "spins": "parallel", "J_meV": 21.4}, {"pair": "Mn–Mn", "distance_Å": 7.71, "neighbours": 2, "spins": "parallel", "J_meV": -7.4}, {"pair": "Mn–Mn", "distance_Å": 7.71, "neighbours": 4, "spins": "opposed", "J_meV": -4.4}, {"pair": "Mn–Mn", "distance_Å": 8.33, "neighbours": 12, "spins": "33% opposed", "J_meV": 5.9}, {"pair": "Mn–Mn", "distance_Å": 9.95, "neighbours": 4, "spins": "parallel", "J_meV": -3.2}, {"pair": "Mn–Mn", "distance_Å": 9.95, "neighbours": 8, "spins": "opposed", "J_meV": -2.1}]}, "ground_state": {"method": "r²SCAN", "program": "dft", "energy_above_hull_meV_per_atom": null, "magnetic_order": "antiferromagnetic"}, "notes_on_the_results": {"notes": ["In this calculation it is a metal. The moment on Ti1 (1.03 μB) counts as induced, and not as a spin. Induced moments are by Hirshfeld's partitioning. The spins of Mn are given the atoms' own moments, by Hirshfeld's partitioning, since the DFT code's figure for the moment that turns with each is much smaller, or of the other sign. The magnons depend on that choice, and are rough.", "All of one atom's couplings add up to: Mn +150 meV. In such a sum each counts as positive where it favours this order. The model fades them out between 12 and 24 Å, and each sum is of the faded ones, though the chief couplings are given whole. Pairs that the crystal's symmetry relates have different couplings in this order, which no Heisenberg model on a rigid lattice would give. One cause may be that the order strains the cell, so that the pairs' lengths differ from those listed by up to 0.02 Å. The couplings are therefore averaged, and then add up to: Mn +168 meV. In the model, parallel spins lie 93 meV per spin above this order, with the structure held.", "Cooled in UppASD, the model ends in a spiral or canted state, 20 meV per spin below this order. That gain is 19.3% of the cooled state's energy. In that state the Mn–Mn pairs at 8.33 Å that are opposed in this order have a mean cosine of +0.50, and the Mn–Mn pairs at 8.33 Å that are parallel in this order have a mean cosine of +0.50. That is for the averaged couplings. With those that were calculated, a small turn lowers this order's energy markedly, so a canted state or another order may lie lower.", "In a classical Monte Carlo (UppASD) the cooled state orders at 596 K, against 806 K in mean field. Since that state isn't the collinear order that was calculated, neither of its temperatures is given as a value. Couplings from small turns may not hold so far from the calculated order, so they suggest only that turning some spins would lower it.", "The response is on a k-mesh of 384 points, with a smearing of 0.1 eV.", "A metal's distant couplings converge slowly. In our test on 142 metals of up to 16 atoms, by the force theorem, a k-mesh 1.5 times as fine, with the couplings faded out by 36 Å, changed the mean-field temperature by a median 1%. It changed those stiffnesses and magnon speeds that we would give as values by a median 3%, and one in ten by over 14%, and it reversed the order's stability against small turns in 9 of the metals.", "The remaining notes are on the crystal's structure and ground state.", "The energy above the hull isn't given, since it didn't pass our checks.", "In its magnetic order, a distortion strains the crystal by up to 0.3% and shifts atoms by up to 0.02 Å, which is averaged out in the structure that is given."]}, "run_times": {"this_property": ["r²SCAN single point (18 atoms, 48 k-points, spin-polarised, light settings): 33 s on 4 vCPUs (AMD EPYC).", "r²SCAN single point with exchange couplings (18 atoms, 384 k-points, spin-polarised): 12 min on 60 vCPUs (Intel Xeon).", "UppASD, classical Heisenberg Monte Carlo temperature scan with the model's ground state (2 spins and 374 couplings per cell, supercells of some thousands of spins): 6.3 min on 2 vCPUs (Intel Xeon).", "Together these used 13 vCPU-hours."]}}